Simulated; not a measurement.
{"property": "nucleation of a metal on a surface: a small cluster, flat against heaped", "metal": "Sb", "atoms": 5, "substrate": "Pt(111)", "series": ["Sb clusters on Pt(111), by the number of atoms", "Clusters of 5 atoms on Pt(111), by the metal", "Clusters of 5 Sb atoms, by the substrate"], "slab": "The slab was cut from the bulk crystal, and its lowest 32 atoms are held. Its cell has 64 atoms.", "method": "Plane-wave PAW DFT, with a dipole correction, a 3×3 k-mesh and 0.15 eV of Gaussian smearing, from which the energies are extrapolated to none. r²SCAN+rVV10 (cutoff 570 eV) chose the structures. RPBE (420 eV) and PBEsol (420 eV) relaxed those again wherever they give a value, with no wider search. Each of these has its own lattice constant. In the DFT code each final energy had a search for lower electronic states with collinear spins, which doesn't try every magnetic order. There is no spin–orbit, zero-point or thermal term, and no vibrations were calculated. The free atom is in each method's lowest state, which needn't be the real atom's.", "search": "The learned potentials PET-MAD-S v1.6.0 and PET-OMat-S v1.0.0 (with D3) relaxed 296 random, grown and altered starts, and any that split or came within 4.3 Å of its periodic image was dropped. r²SCAN+rVV10 at 450 eV on a 2×2 k-mesh shifted off Γ began to relax 9 of their low structures, and went on with 6, of which 3 had the full settings. A potential also chose some of the relaxations' steps, but every structure here ends on DFT's own forces (at most 0.06 eV/Å, or 0.08 in the other relaxed methods).", "definitions": "A cluster is heaped if an atom sits on top of others, or stands over 1.2 Å above one and clearly further from the slab, so an upright one counts. Any other is called flat, and can be tilted, puckered or even three-dimensional. Either may be a saddle. One under which a bond of the slab has parted counts apart, as reacted. Reactions, alloying and defects weren't searched for. But for their difference, the energies are of the lower of flat and heaped, and a positive binding is a gain.", "known_errors": "This method missed our own marks against measurements. In r²SCAN+rVV10, dimers' binding on metals had a median error of 47% (0.09 eV; always guessing the measured median gives 34%), too strong in 6 of 14, with the right sign in 10 of 11 changes over 0.1 eV. Lone atoms' binding, nearly all on metals, had a median error of 26% (0.53 eV; always guessing the measured median gives 15%), too strong in 21 of 26, with the right sign in 48 of 62 changes over 0.1 eV. Whether the flat cluster of six is the lower gave the observed wetting in 50 of 59 pairs, and wrongly said 'wets' in 9 and 'does not wet' in 0, while guessing that metals alone are wetted gets 50. No nitride, silica or passivated face was among these. A search of twice the effort from another seed, on 25 random pairs of this sort, ended over 0.1 eV lower for 8 of 129 structures and as much higher for 1 (by at most 1.2 eV, or 11% of that one's binding against free atoms). It found 6 forms that the first hadn't, and missed 3. With a denser mesh (and a metal one layer thicker) or a wider sheet, the binding per atom of 12 clusters of four against free atoms moved by at most 0.09 eV (2%). Heaped less flat moved by at most 0.11 eV (10% of its mean size), but for one case whose new search missed the lowest heap, by 2.0 eV.", "doubts": ["Some of these results are doubtful; see the notes after them."], "energies_eV": {"heaped less flat, for the whole cluster (positive if flat is lower)": {"r²SCAN+rVV10": 2.69, "RPBE": 2.14, "PBEsol": 2.34}, "binding per atom, against lone adatoms": {"r²SCAN+rVV10": -0.48, "RPBE": -0.47, "PBEsol": -0.43}, "binding of the last atom, against a lone adatom": {"r²SCAN+rVV10": -0.69, "PBEsol": -0.63}, "binding per atom, against free atoms": {"r²SCAN+rVV10": 4.56, "RPBE": 3.72, "PBEsol": 4.71}, "binding against two clusters, of 3 and 2 atoms": {"r²SCAN+rVV10": -0.9, "PBEsol": -0.83}}, "agreement_on_the_sign": {"heaped less flat, for the whole cluster (positive if flat is lower)": "all 3 methods agree", "binding per atom, against lone adatoms": "all 3 methods agree"}, "structures_in_r²SCAN+rVV10": {"surface_cell_ang": [[11.1, 0.0], [5.55, 9.62]], "flat": {"shape": "planar", "raised_atoms": 0, "distances_between_neighbours_ang": [3.28, 3.53, 3.56, 3.59], "each_atom's_nearest_in_the_slab_ang": ["Pt 2.54, Pt 2.62, Pt 2.62", "Pt 2.54, Pt 2.64, Pt 2.65", "Pt 2.54, Pt 2.61, Pt 2.63", "Pt 2.54, Pt 2.57, Pt 2.68", "Pt 2.54, Pt 2.55, Pt 2.65"], "heights_over_the_clean_slab's_highest_atom_but_H_ang": [2.12, 2.13, 2.12, 2.08, 2.07], "largest_move_of_a_slab_atom_but_H_ang": 0.22, "bader_charge_e": 3.27, "atoms'_Hirshfeld_moments_muB": [0.0, 0.0, 0.0, 0.0, 0.0], "moment_of_the_cell_muB": 6.2, "work_function_eV": 4.37, "binding_within_the_cluster_lifted_off_and_frozen_eV": 3.73, "binding_of_that_frozen_cluster_to_the_slab_eV": 19.05, "distance_to_its_periodic_image_ang": 5.0, "atoms_from_its_middle_ang": ["Sb -0.32 2.68 0.02", "Sb -3.40 0.89 0.02", "Sb 2.73 0.91 0.02", "Sb -1.51 -1.80 -0.03", "Sb 2.50 -2.68 -0.03"], "nearest_slab_atoms_ang": ["Pt -4.55 1.70 -2.09", "Pt 3.95 -3.20 -2.05", "Pt 3.92 1.69 -2.08", "Pt -0.29 4.13 -2.07", "Pt -1.72 -3.29 -2.07", "Pt 1.01 -3.25 -2.02", "Pt -0.28 -0.75 -2.02", "Pt 2.49 -0.82 -1.92", "Pt -1.75 1.64 -1.91", "Pt 1.11 1.65 -1.92", "Pt -3.12 -0.85 -1.94"]}, "heaped": {"shape": "three-dimensional", "raised_atoms": 1, "distances_between_neighbours_ang": [3.01, 3.01, 3.02, 3.02, 3.34, 3.34], "each_atom's_nearest_in_the_slab_ang": ["Pt 2.58, Pt 2.65, Pt 2.67", "Pt 3.86", "Pt 2.58, Pt 2.64, Pt 2.68", "Pt 2.58, Pt 2.64, Pt 2.67", "Pt 2.58, Pt 2.65, Pt 2.67"], "heights_over_the_clean_slab's_highest_atom_but_H_ang": [2.19, 3.87, 2.18, 2.18, 2.19], "largest_move_of_a_slab_atom_but_H_ang": 0.3, "bader_charge_e": 2.4, "atoms'_Hirshfeld_moments_muB": [0.0, 0.0, 0.0, 0.0, 0.0], "moment_of_the_cell_muB": 0.0, "work_function_eV": 4.53, "binding_within_the_cluster_lifted_off_and_frozen_eV": 7.19, "binding_of_that_frozen_cluster_to_the_slab_eV": 12.9, "distance_to_its_periodic_image_ang": 6.3, "atoms_from_its_middle_ang": ["Sb 1.67 1.87 -0.33", "Sb 0.01 -0.01 1.34", "Sb 1.67 -1.87 -0.34", "Sb -1.68 -1.86 -0.34", "Sb -1.67 1.87 -0.33"], "nearest_slab_atoms_ang": ["Pt -2.89 -2.43 -2.54", "Pt 2.89 -2.43 -2.54", "Pt 2.88 2.45 -2.53", "Pt -2.88 2.45 -2.53", "Pt 0.00 -2.49 -2.29", "Pt 0.00 2.49 -2.29", "Pt -1.45 0.01 -2.24", "Pt 1.45 0.01 -2.24"]}}, "lone_adatom": {"binding_against_the_free_atom_eV": {"r²SCAN+rVV10": 5.04, "RPBE": 4.19, "PBEsol": 5.14}, "in_r²SCAN+rVV10": {"each_atom's_nearest_in_the_slab_ang": ["Pt 2.56, Pt 2.56, Pt 2.56"], "heights_over_the_clean_slab's_highest_atom_but_H_ang": [2.02], "largest_move_of_a_slab_atom_but_H_ang": 0.14, "bader_charge_e": 0.8, "atoms'_Hirshfeld_moments_muB": [0.0], "moment_of_the_cell_muB": 0.0, "work_function_eV": 5.31}}, "free_atom's_unpaired_electrons": {"r²SCAN+rVV10": 3.0, "RPBE": 3.0, "PBEsol": 3.0}, "clean_slab_in_r²SCAN+rVV10": {"work_function_eV": 5.83}, "other_runs": "Those of the lone adatom, the clean slab and the other references are in this pair's record of two atoms, and each smaller cluster's in its own.", "notes_on_the_results": {"doubts": ["With 3, 4 and 5 Sb a learned potential gave a lower structure that came too near its periodic image, such as an endless chain, so a larger cell may hold a lower and longer shape.", "The program questioned the state or energy of the lone adatom in r²SCAN+rVV10 (unconfirmed_nonmagnetic_state), the flat cluster of 4 in r²SCAN+rVV10 (unconfirmed_nonmagnetic_state), the heaped cluster of 4 in r²SCAN+rVV10 (unconfirmed_nonmagnetic_state), the heaped cluster in r²SCAN+rVV10 (unconfirmed_nonmagnetic_state) and the clean slab in r²SCAN+rVV10 (unconfirmed_nonmagnetic_state)."]}, "run_times": ["search for a cluster's structures on the learned potential PET-MAD-S v1.6.0 (69 atoms): 844 s on 8 vCPUs (AMD EPYC).", "search for a cluster's structures on the learned potential PET-OMat-S v1.0.0 (69 atoms): 270 s on 8 vCPUs (Intel Xeon).", "r²SCAN+rVV10 points of a first look at a cluster (first steps chosen on PET-OMat-S v1.0.0, corrected to them), in the DFT code, 7 runs (69 atoms): 16 to 24 s each on one H100.", "r²SCAN+rVV10 points of a first look at a cluster (first steps chosen on PET-MAD-S v1.6.0, corrected to them), in the DFT code, 2 runs (69 atoms): 21 to 24 s each on one H100.", "r²SCAN+rVV10 points that relax a cluster (first steps chosen on PET-OMat-S v1.0.0, corrected to them), in the DFT code, 2 runs (69 atoms): 14 to 17 s each on one H100.", "r²SCAN+rVV10 points that relax a cluster, with the search for lower states (first steps chosen on PET-OMat-S v1.0.0, corrected to them), in the DFT code, 2 runs (69 atoms): 86 to 117 s each on one H100.", "r²SCAN+rVV10 points that relax a cluster, with the search for lower states (first steps chosen on PET-MAD-S v1.6.0, corrected to them), in the DFT code (69 atoms): 85 s on one H100.", "RPBE points that relax a cluster, with the search for lower states (first steps chosen on PET-OMat-S v1.0.0, corrected to them), in the DFT code (69 atoms): 32 s on one H100.", "PBEsol points that relax a cluster, with the search for lower states (first steps chosen on PET-OMat-S v1.0.0, corrected to them), in the DFT code (69 atoms): 28 s on one H100.", "r²SCAN+rVV10 single points of a cluster lifted off its slab, with the search for lower states, in the DFT code, 2 runs (5 atoms): 17 to 22 s each on one H100.", "RPBE points that relax a cluster, with the search for lower states (first steps chosen on PET-MAD-S v1.6.0, corrected to them), in the DFT code (69 atoms): 30 s on one H100.", "PBEsol points that relax a cluster, with the search for lower states (first steps chosen on PET-MAD-S v1.6.0, corrected to them), in the DFT code (69 atoms): 30 s on one H100."]}